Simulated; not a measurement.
{"material": "P6₃/mmc MoSe₂(0001) on Pn-3m Cu₂O(111)", "family": "junctions of semiconductors and insulators", "design": {"substrate": "Cu2O", "film": "MoSe2", "fit": 1}, "method": "One abrupt interface between two stoichiometric slabs in vacuum, at 0 K, with the film strained to the substrate. Indices are on the axes of each space group's standard setting. Each crystal was relaxed beforehand in r²SCAN+rVV10 in VASP. The learned potential PET-MAD ranked its faces and endings, and with D3 chose the arrangement, and but for magnetic metals and some other magnets set the film's thinning and inner displacements and each slab's far face, which DFT holds as they are. r²SCAN+rVV10 in our DFT code (PAW, 480 eV, dipole correction) relaxed up to 6 Å on each side of the interface, and the same atoms of each slab alone, for up to three pairs of endings. The values are those of the pair with the highest work of separation less the cost of its two cuts, which is the potential's less what the bare slabs gain in DFT. Band edges are those of the unstrained bulk crystals in HSE06, plus any spin–orbit shift from r²SCAN in VASP, lined up by the atoms' potentials in each slab's middle, and followed to the interface along any field there.", "check_against_measurements": {"summary": "The valence offsets were compared with published measurements on 103 pairs, whatever face was measured, and the conduction offsets on 40, many of them derived from measured gaps. They were 0.91 and 0.93 eV off (root mean square). Half of the valence offsets were within 0.38 eV, but 19 missed by over 1 eV, and the worst by 3.9 eV. Sorted afterwards, those with a face that is said to be made neutral by a partly filled plane, or with a warning of a field, did no better than predicting no change, and those with a gap of over 6 eV were about 1.2 eV off. The work and the dipole are unchecked. About a fifth of the library was added after this comparison: most of its magnets, ordered alloys and semimetals, every crystal of over 24 atoms, and those with Pr, Nd or a noble gas.", "properties": {"valence offset": {"bar": "missed, with a mean error in a change of 0.92 eV, against a bar of 0.35 and 1.76 for predicting no change", "least_change_taken_as_resolved": "0.95 eV"}, "conduction offset": {"bar": "missed, with a mean error in a change of 0.70 eV, against a bar of 0.35 and 1.42 for predicting no change", "least_change_taken_as_resolved": "0.95 eV"}}}, "warnings": ["Nothing tests how far the two crystals would react in time, or whether this interface could be grown. Other faces, endings or oxygen contents can give very different values."], "caution": "Some of these results are doubtful; see the notes after them.", "substrate": {"formula": "Cu2O", "space_group": "Pn-3m", "lattice_lengths_A": [4.24, 4.24, 4.24], "face": "(111)", "cells_in_the_ending": 1, "outer_planes_before_relaxing": "O, Cu₄ at 0.6 Å, O at 1.2 Å, O at 2.4 Å", "on_the_relaxed_bare_face": "each element's outermost atom lies at a depth of 0.0 Å for O and 0.6 Å for Cu", "hse06_gap_eV": 1.95, "r2scan_rvv10_gap_without_spin_orbit_coupling_eV": 0.79, "spin_orbit_coupling_included": true, "bare_ionisation_energy_eV": 5.74, "bare_electron_affinity_eV": 3.78}, "film": {"formula": "MoSe2", "space_group": "P6_3/mmc", "lattice_lengths_A": [3.31, 3.31, 13.126], "face": "(0001)", "cells_in_the_ending": 1, "outer_planes_before_relaxing": "Se, Mo at 1.7 Å", "on_the_relaxed_bare_face": "each element's outermost atom lies at a depth of 0.0 Å for Se and 1.6 Å for Mo", "note": "The lattice lengths are the unstrained crystal's, and the bare levels the strained film's.", "hse06_gap_eV": 1.4, "r2scan_rvv10_gap_without_spin_orbit_coupling_eV": 1.0, "spin_orbit_coupling_included": true, "bare_ionisation_energy_eV": 5.59, "bare_electron_affinity_eV": 4.19}, "fit": "3 cells of MoSe₂(0001) on 1 of Cu₂O(111), with [01-10] along [10-1], in 31.1 Å² and 90 atoms; the film is strained by +4.6% and +4.6% in the plane and −2.4% along its normal", "values": {"valence_offset_eV": -0.09, "conduction_offset_eV": -0.65, "work_of_separation_J_per_m2": 0.65, "shortest_distance_across_A": 2.42, "interface_dipole_eV": -0.24, "alignment": "between types I and II, as the two valence edges are nearly level"}, "standard_errors": {}, "definitions": {"valence_offset_eV": "The film's valence edge less the substrate's.", "conduction_offset_eV": "The film's conduction edge less the substrate's.", "work_of_separation_J_per_m2": "The energy to part the interface into two relaxed slabs, with the film still strained.", "shortest_distance_across_A": "The shortest distance between an atom of the substrate and one of the film.", "interface_dipole_eV": "How far joining raises the film's levels against the substrate's, from where a common vacuum level puts them."}, "search": ["the learned potential PET-MAD, with D3's dispersion, relaxed 32 placings, and has a work of separation of 0.70 J/m² for this one", "Cu₂O ends, before relaxing and in one cell of its face, in O, Cu₄ at 0.6 Å, O at 1.2 Å, O at 2.4 Å", "MoSe₂ ends, before relaxing and in one cell of its face, in Se, Mo at 1.7 Å"], "other_endings": [], "bonding": "shortest distance across 2.42 Å (Se–Cu, the film's atom first); contacts within 1.17 times their covalent radii and 0.7 Å of both atoms' shortest: Se–Cu 6.4 per nm² at 2.42–2.91 Å", "structure": {"cell_A": [[5.996, 0.0, 0.0], [-2.998, 5.193, 0.0], [0.0, 0.0, 60.48]], "symbols": "O Cu Cu Cu Cu O O Cu Cu Cu Cu O O Cu Cu Cu Cu O O Cu Cu Cu Cu O O Cu Cu Cu Cu O O Cu Cu Cu Cu O O Cu Cu Cu Cu O O Cu Cu Cu Cu O O Cu Cu Cu Cu O Se Mo Se Se Mo Se Se Mo Se Se Mo Se Se Mo Se Se Mo Se Se Mo Se Se Mo Se Se Mo Se Se Mo Se Se Mo Se Se Mo Se", "substrate_atoms": 54, "positions_from_the_learned_potential_A": [[3.0, 1.24, 7.68], [0.07, 2.38, 8.56], [4.49, 0.47, 8.35], [1.52, 0.44, 8.33], [2.97, 2.92, 8.34], [3.0, 4.71, 8.83], [-0.02, 3.45, 10.12], [3.0, 4.97, 10.67], [1.47, 2.62, 10.8], [-1.5, 2.6, 10.79], [-0.01, 5.18, 10.7], [2.99, 1.71, 11.31], [0.0, 0.0, 12.51], [3.0, 1.73, 13.12], [-1.5, 4.33, 13.12], [1.5, 4.33, 13.12], [-0.0, 1.73, 13.12], [-0.0, 3.46, 13.73], [3.0, 1.73, 14.95], [-0.0, 3.46, 15.57], [4.5, 0.87, 15.57], [1.5, 0.87, 15.57], [3.0, 3.46, 15.57], [0.0, 0.0, 16.18], [0.0, 3.46, 17.4], [0.0, 0.0, 18.01], [1.5, 2.6, 18.01], [-1.5, 2.6, 18.01], [3.0, -0.0, 18.01], [3.0, 1.73, 18.63], [0.0, 0.0, 19.85], [3.0, 1.73, 20.46], [-1.5, 4.33, 20.46], [1.5, 4.33, 20.46], [0.0, 1.73, 20.46], [0.0, 3.46, 21.07], [3.0, 1.73, 22.3], [0.0, 3.46, 22.91], [4.5, 0.87, 22.91], [1.5, 0.87, 22.91], [3.0, 3.46, 22.91], [6.0, 0.0, 23.47], [-0.01, 3.48, 24.73], [5.98, 0.0, 25.29], [1.51, 2.61, 25.38], [4.48, 2.6, 25.41], [3.0, 0.04, 25.36], [2.99, 1.75, 26.12], [5.98, 0.03, 27.11], [2.67, 1.29, 27.97], [-1.49, 4.3, 27.46], [1.43, 4.37, 27.52], [0.04, 1.81, 27.49], [-0.02, 3.5, 28.08], [-1.73, 4.14, 52.8], [-0.73, 2.41, 51.2], [-1.73, 4.14, 49.6], [-0.74, 2.41, 46.38], [-1.74, 4.14, 44.77], [-0.74, 2.41, 43.16], [-1.74, 4.14, 39.99], [-0.74, 2.41, 38.38], [-1.74, 4.14, 36.76], [-0.73, 2.41, 33.59], [-1.72, 4.13, 31.96], [-0.74, 2.36, 30.41], [4.26, 0.68, 52.8], [2.26, 4.14, 51.2], [4.26, 0.68, 49.6], [2.26, 4.14, 46.38], [4.26, 0.68, 44.77], [2.26, 4.14, 43.16], [4.26, 0.68, 39.99], [2.26, 4.14, 38.38], [4.26, 0.68, 36.76], [2.28, 4.13, 33.58], [4.28, 0.66, 31.99], [2.26, 4.14, 30.38], [1.26, 2.41, 52.8], [2.26, 0.68, 51.2], [1.27, 2.41, 49.6], [2.26, 0.68, 46.38], [1.26, 2.41, 44.77], [2.26, 0.68, 43.16], [1.26, 2.41, 39.99], [2.26, 0.68, 38.38], [1.26, 2.41, 36.76], [2.26, 0.67, 33.57], [1.27, 2.41, 31.97], [2.3, 0.73, 30.33]], "relaxed_positions_A": [[3.0, 1.24, 7.68], [0.07, 2.38, 8.56], [4.49, 0.47, 8.35], [1.52, 0.44, 8.33], [2.97, 2.92, 8.34], [3.0, 4.71, 8.83], [-0.02, 3.45, 10.12], [3.0, 4.97, 10.67], [1.47, 2.62, 10.8], [-1.5, 2.6, 10.79], [-0.01, 5.18, 10.7], [2.99, 1.71, 11.31], [0.0, 0.0, 12.51], [3.0, 1.73, 13.12], [-1.5, 4.33, 13.12], [1.5, 4.33, 13.12], [0.0, 1.73, 13.12], [0.0, 3.46, 13.73], [3.0, 1.73, 14.95], [0.0, 3.46, 15.57], [4.5, 0.87, 15.57], [1.5, 0.87, 15.57], [3.0, 3.46, 15.57], [0.0, 0.0, 16.18], [0.0, 3.46, 17.4], [0.0, 0.0, 18.01], [1.5, 2.6, 18.01], [-1.5, 2.6, 18.01], [3.0, 0.0, 18.01], [3.0, 1.73, 18.63], [0.0, 0.0, 19.85], [3.0, 1.73, 20.46], [-1.5, 4.33, 20.46], [1.5, 4.33, 20.46], [0.0, 1.73, 20.46], [0.0, 3.46, 21.07], [3.0, 1.73, 22.3], [0.0, 3.46, 22.91], [4.5, 0.87, 22.91], [1.5, 0.87, 22.91], [3.0, 3.46, 22.91], [6.0, -0.0, 23.48], [-0.01, 3.48, 24.74], [5.97, 0.02, 25.3], [1.52, 2.61, 25.38], [4.47, 2.6, 25.38], [3.0, 0.06, 25.35], [2.99, 1.76, 26.13], [5.97, 0.04, 27.12], [2.67, 1.27, 27.98], [-1.51, 4.29, 27.5], [1.43, 4.39, 27.58], [0.04, 1.81, 27.55], [-0.02, 3.51, 28.13], [-1.72, 4.13, 52.79], [-0.72, 2.4, 51.19], [-1.72, 4.13, 49.59], [-0.72, 2.4, 46.38], [-1.72, 4.13, 44.76], [-0.72, 2.4, 43.15], [-1.73, 4.13, 39.98], [-0.73, 2.4, 38.37], [-1.72, 4.13, 36.75], [-0.72, 2.4, 33.57], [-1.72, 4.12, 31.94], [-0.74, 2.34, 30.39], [4.28, 0.67, 52.79], [2.28, 4.13, 51.19], [4.28, 0.67, 49.59], [2.27, 4.13, 46.38], [4.27, 0.67, 44.76], [2.27, 4.13, 43.15], [4.27, 0.66, 39.98], [2.27, 4.13, 38.37], [4.27, 0.66, 36.75], [2.29, 4.11, 33.57], [4.29, 0.64, 31.98], [2.28, 4.12, 30.35], [1.28, 2.4, 52.79], [2.28, 0.67, 51.19], [1.28, 2.4, 49.59], [2.27, 0.67, 46.38], [1.27, 2.4, 44.76], [2.27, 0.67, 43.15], [1.27, 2.4, 39.98], [2.27, 0.66, 38.37], [1.27, 2.4, 36.75], [2.27, 0.66, 33.55], [1.27, 2.41, 31.95], [2.31, 0.72, 30.3]], "largest_force_eV_per_A": 0.011}, "notes_on_the_results": {"warnings": ["Alone, the slab of Cu₂O has rearranged, moving an atom of Cu by 1.2 Å. Its bare levels are that slab's, and the work is measured against it."]}, "run_times": ["structure search with the learned potential PET-MAD and D3 (90 atoms): 140 s on 16 vCPUs (AMD EPYC).", "r²SCAN+rVV10 potentials and edges of a bulk crystal in our DFT code, 2 runs (6 atoms): 5 to 6 s each on 16 vCPUs (AMD EPYC).", "HSE06 band edges of a bulk crystal in our DFT code, 2 runs (6 atoms): 9 s each on 16 vCPUs (AMD EPYC).", "r²SCAN+rVV10 relaxation of a slab in our DFT code, 3 runs (36 to 90 atoms): 72 to 908 s each on 16 vCPUs (Intel Xeon).", "r²SCAN+rVV10 single point of a slab in our DFT code, 3 runs (36 to 90 atoms): 18 to 154 s each on 16 vCPUs (AMD EPYC)."]}